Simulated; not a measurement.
{"film": "amorphous InGaZnO₄ (cooled at 270 K/ps)", "defect": "an added H₂ molecule", "series": "H₂ molecules in amorphous InGaZnO₄ (cooled at 270 K/ps), from site to site", "method": "Plane-wave PAW DFT in our DFT code, at the one k-point (¼, ¼, ¼) and at the film's own fixed lattice. r²SCAN found the structures, with the middle of a smooth cutoff at 330 eV in the searches and then at 540 eV. HSE06, DD-PBE0 and HISS are single points at those structures, at 510 eV. DD-PBE0 has 1/ε∞ = 0.279 of exact exchange, by the film's calculated ε∞, and HISS is a double range-separated hybrid. An even number of electrons was relaxed without spin, and then tested for a lower magnetic state in r²SCAN, but in the hybrids only at saddles with a narrow gap. \"HSE06, relaxed\" is no single point, but has each structure converged again in HSE06. At each charge DFT relaxed starting structures about the site, and for a full shell that stayed there a learned potential proposed more. The lowest form at the site was taken, which needn't be the lowest in the cell. Where hops were searched, it then settled, step by step, into any lower minimum that it reaches with its electrons kept, either over less than 0.2 eV or, if that minimum is no hop away, by a way no higher than its lowest hop. Values are for the settled form unless they say otherwise. Only intact H₂ was searched, and a split pair may lie lower. Its turning is treated as a harmonic vibration, which is crude in a wide void. A hop moves an O or H by over 1.5 Å to another site, or changes what an H is bonded to. It keeps any trapped electrons at every minimum and saddle on its way, and in r²SCAN has a barrier back of at least 0.15 eV. Its barrier is r²SCAN's highest saddle over the start, with no zero-point energy or correction for images. Where it has several, those within 0.1 eV of that one were tested too, and some lower ones, as where its prefactor is large. Its rate adds the waiting time over any of them that lengthens the wait by a quarter or more in some method. An untested one may still be the slowest. A rate is along that one way, and counts no time in any minimum but the start. A hop's end may fall further. A single hop may be undone, so these aren't the activation energies of diffusion. Climbing-image nudged elastic bands (NEBs) ran towards the likeliest neighbouring minima. A saddle was sought at each hump, and any that converged was relaxed down both sides, until saddles, or NEBs with no hump, joined the two ends, or a few rounds had run. The lowest hops found are given, with each sort of end in turn. Rates are from harmonic transition-state theory with quantum modes and no thermal expansion, times Skodje and Truhlar's tunnelling factor for a parabolic barrier. A prefactor is one saddle's rate divided by exp(−barrier/kT), so it includes the zero-point energy, which the barrier leaves out. Every method's rate has r²SCAN's prefactor, in which any other mode within 15 cm⁻¹ of zero counts as 15. The modes are the whole cell's, at the lower cutoff. Structures and charges are r²SCAN's. In, Ga and Zn count as bonded to O within 2.65, 2.35 and 2.5 Å, and to H within 2.45, 2.2 and 2.25. A bond to O is broken or made if it passes that by 0.15 Å on both sides. Coordinates are in Å from the O, the vacant site, the H or the middle of two H.", "film's_making": "The film is modelled by 8 cubic, periodic and stoichiometric cells of 168 atoms, with no surface and no hydrogen of their own. A learned potential cooled each from a melt, at 270 K/ps from 1,900 to 700 K, at no pressure. r²SCAN relaxed the cells to zero pressure, though a cube keeps a shear stress of about 1 GPa, and aged them: it put a vacancy (neutral, and +2) or a proton at each O, or a hydride beside each metal atom, relaxed, undid that and relaxed again, and kept any form that was over 0.04 eV lower with no O–O or metal–metal bond. A wider search can still find lower ones. A sputtered or ALD film isn't made so, and its structure may differ.", "known_errors": "At 34 sites r²SCAN's search was repeated with twice the effort and another seed. Of their 50 lowest barriers, 37 stayed within 0.05 eV. The rest moved by a median of 24%, and three several-fold, mostly as the defect began in another form. At the full cutoff and with opposite finite differences, 12 hops' r²SCAN prefactors moved by 0.08 of a decade (root mean square; 20%), but the harmonic approximation itself wasn't tested. Converged again in cells eight times as large, in r²SCAN at the lower cutoff, 61 barriers moved by 0.10 eV (root mean square; 12% of their mean), and most where the defect rearranges the film widely. Nine more had saddles whose filled level lay over r²SCAN's conduction edge or within 0.3 eV of it, and at least four of those ionised. Even with their electrons kept at the defect, the nine fell by 25% on average (17% in HSE06 at those structures), and two by over 75%. At the same structures, 31 r²SCAN barriers differed in VASP by 0.05 eV (root mean square; 6%). Against the RPA at the same structures, 36 barriers of defects with H were on average 12% lower in r²SCAN, and 7 to 8% in HSE06 and DD-PBE0, while HISS's scattered by 12%. For 24 of bare vacancies, the root mean square difference was 5% in HSE06 and DD-PBE0, 10% in r²SCAN and 14% in HISS.", "lab_check": "We found no measured barrier or rate that is known to be this defect's, so these values are unchecked. Models of films' anneals and transistors' drift that were built on like calculations have missed their tests against measurements.", "cell": {"atoms": "In24 Ga24 Zn24 O96", "side_Å": 12.96, "film's_density_g/cm³": 5.75}, "site": "cell 8, site 150, an O that was chosen beside its cell's widest void", "charges": [{"charge": "0", "start": {"hydrogen_is": "H₂", "hydrogen": [{"nearest_O_Å": 2.377, "its_metals": "In at 2.44 Å (5 O)", "other_H_Å": 0.756, "Bader_charge_e": -0.02}, {"nearest_O_Å": 2.088, "other_H_Å": 0.756, "Bader_charge_e": 0.02}]}, "search": "66 relaxations at neighbouring places, 42 NEBs and 60 saddles", "hops": [{"hop": "H₂ moves to another place", "saddles_on_the_way": 1, "H_moves_Å": [4.07, 3.24], "film's_change": {"furthest_move": "O by 0.17 Å"}, "saddle": {"its_unstable_mode_moves_most": "H", "hydrogen": [{"nearest_O_Å": 2.17, "other_H_Å": 0.745, "Bader_charge_e": 0.01}, {"nearest_O_Å": 2.155, "other_H_Å": 0.745, "Bader_charge_e": -0.02}], "atoms_within_3.5_Å_of_the_moving_H_xyz": "H 0.00 0.00 0.00; H 0.53 0.05 0.52; O -1.97 -0.85 0.30; Zn 2.00 1.54 -0.37; Zn -1.87 0.61 1.64; O 1.59 0.57 -1.95; O 2.33 0.89 1.35; O 1.31 -2.43 -0.78; O -0.47 0.40 2.89; O -1.79 0.89 -2.24; Ga 2.16 -1.16 -1.79; Ga -2.84 -0.26 -1.19; Zn -0.44 -2.81 -1.40; O -0.60 -1.53 -2.84; In 0.01 0.46 -3.33; O -2.37 2.27 0.80", "imaginary_wavenumber_cm⁻¹": 168}, "end": {"hydrogen_is": "H₂", "hydrogen": [{"nearest_O_Å": 2.416, "other_H_Å": 0.749, "Bader_charge_e": -0.01}, {"nearest_O_Å": 2.512, "its_metals": "Zn at 2.21 Å (4 O)", "other_H_Å": 0.749, "Bader_charge_e": 0.01}]}, "end_over_the_start_eV": {"r²SCAN": 0.11, "HSE06": 0.14, "DD-PBE0": 0.14, "HISS": 0.16, "HSE06, relaxed": 0.13}, "barrier_eV": {"r²SCAN": 0.28, "HSE06": 0.29, "DD-PBE0": 0.29, "HISS": 0.3, "HSE06, relaxed": 0.29}, "barrier's_range_across_methods": {"eV": 0.03, "percent_of_their_mean": 9}, "zero-point_change_eV": -0.02, "rates": {"100 °C": {"prefactor_THz": 8.3, "log10_of_the_rate_per_second": {"r²SCAN": 9.2, "HSE06": 9.1, "DD-PBE0": 9.0, "HISS": 8.8, "HSE06, relaxed": 9.0}, "range_in_decades": 0.4, "H's_rate_over_D's": 1.4}, "250 °C": {"prefactor_THz": 8.1, "log10_of_the_rate_per_second": {"r²SCAN": 10.2, "HSE06": 10.2, "DD-PBE0": 10.1, "HISS": 10.0, "HSE06, relaxed": 10.1}, "range_in_decades": 0.3, "H's_rate_over_D's": 1.4}, "400 °C": {"prefactor_THz": 8.1, "log10_of_the_rate_per_second": {"r²SCAN": 10.8, "HSE06": 10.8, "DD-PBE0": 10.7, "HISS": 10.6, "HSE06, relaxed": 10.8}, "range_in_decades": 0.2, "H's_rate_over_D's": 1.4}}}, {"hop": "from H₂ to one H on metal and a hydroxyl", "saddles_on_the_way": 1, "H_moves_Å": [0.87, 1.0], "film's_change": {"furthest_move": "Zn by 0.67 Å", "move_over_0.5_Å": "1 Zn", "bonds_broken": "1 Zn–O", "bonds_made": "1 Zn–O"}, "saddle": {"its_unstable_mode_moves_most": "H", "hydrogen": [{"nearest_O_Å": 2.234, "its_metals": "Zn at 1.86 Å (3 O)", "other_H_Å": 0.941, "Bader_charge_e": -0.4}, {"nearest_O_Å": 1.297, "next_O_Å": 2.78, "between_those_O_Å": 3.21, "nearest_O's_metals": "Zn at 1.91 Å (4 O), In at 2.17 Å (6 O), In at 2.17 Å (5 O)", "other_H_Å": 0.941, "Bader_charge_e": 0.38}], "atoms_within_3.5_Å_of_the_moving_H_xyz": "H 0.00 0.00 0.00; H -0.03 -0.90 0.26; O 0.10 1.28 -0.21; In -0.88 1.96 1.60; Zn 0.74 -2.28 1.24; O -0.45 0.13 2.74; In 2.19 1.73 0.12; Zn -0.21 2.05 -1.93; In -2.04 -1.00 1.92; O -2.62 0.91 1.24; O 1.47 -1.19 -2.48; O 1.34 2.00 2.12; O -0.93 -1.99 -2.38; Ga -0.08 -0.69 -3.34; O 1.95 -1.38 2.45; O 0.06 -3.44 -0.16; Ga 1.37 0.39 3.18", "imaginary_wavenumber_cm⁻¹": 608}, "end": {"hydrogen_is": "one H on metal and a hydroxyl", "hydrogen": [{"nearest_O_Å": 2.436, "its_metals": "Zn at 1.71 Å (3 O), In at 2.17 Å (5 O)", "other_H_Å": 1.487, "Bader_charge_e": -0.48}, {"nearest_O_Å": 0.996, "next_O_Å": 2.9, "between_those_O_Å": 3.06, "nearest_O's_metals": "Zn at 1.95 Å (4 O), In at 2.25 Å (5 O), In at 2.27 Å (6 O)", "other_H_Å": 1.487, "Bader_charge_e": 0.58}]}, "end_over_the_start_eV": {"r²SCAN": 0.15, "HSE06": 0.09, "DD-PBE0": 0.09, "HISS": 0.19, "HSE06, relaxed": 0.07}, "barrier_eV": {"r²SCAN": 0.37, "HSE06": 0.39, "DD-PBE0": 0.41, "HISS": 0.5, "HSE06, relaxed": 0.38}, "barrier's_range_across_methods": {"eV": 0.13, "percent_of_their_mean": 32}, "zero-point_change_eV": -0.07, "rates": {"100 °C": {"prefactor_THz": 50.0, "log10_of_the_rate_per_second": {"r²SCAN": 8.7, "HSE06": 8.5, "DD-PBE0": 8.2, "HISS": 6.9, "HSE06, relaxed": 8.6}, "range_in_decades": 1.8, "H's_rate_over_D's": 2.8}, "250 °C": {"prefactor_THz": 22.0, "log10_of_the_rate_per_second": {"r²SCAN": 9.8, "HSE06": 9.6, "DD-PBE0": 9.4, "HISS": 8.5, "HSE06, relaxed": 9.7}, "range_in_decades": 1.3, "H's_rate_over_D's": 2.3}, "400 °C": {"prefactor_THz": 14.0, "log10_of_the_rate_per_second": {"r²SCAN": 10.3, "HSE06": 10.2, "DD-PBE0": 10.1, "HISS": 9.4, "HSE06, relaxed": 10.3}, "range_in_decades": 1.0, "H's_rate_over_D's": 2.0}}}, {"hop": "from H₂ to one H on metal and a hydroxyl", "saddles_on_the_way": 1, "H_moves_Å": [2.06, 1.01], "film's_change": {"furthest_move": "Zn by 0.69 Å", "move_over_0.5_Å": "1 Zn", "bonds_broken": "1 Zn–O", "bonds_made": "1 Ga–O and 1 Zn–O"}, "saddle": {"its_unstable_mode_moves_most": "H", "hydrogen": [{"nearest_O_Å": 2.234, "its_metals": "Zn at 1.85 Å (3 O)", "other_H_Å": 0.938, "Bader_charge_e": -0.4}, {"nearest_O_Å": 1.3, "next_O_Å": 2.78, "between_those_O_Å": 3.21, "nearest_O's_metals": "Zn at 1.91 Å (4 O), In at 2.17 Å (6 O), In at 2.17 Å (5 O)", "other_H_Å": 0.938, "Bader_charge_e": 0.38}], "atoms_within_3.5_Å_of_the_moving_H_xyz": "H 0.00 0.00 0.00; H -0.01 -0.90 0.26; O 0.08 1.28 -0.21; In -0.90 1.96 1.61; Zn 0.72 -2.28 1.25; O -0.47 0.13 2.74; In 2.17 1.74 0.12; Zn -0.23 2.06 -1.92; In -2.07 -1.00 1.93; O -2.64 0.91 1.25; O 1.45 -1.19 -2.47; O 1.32 2.00 2.13; O -0.95 -1.98 -2.37; Ga -0.10 -0.68 -3.34; O 1.92 -1.38 2.46; O 0.02 -3.44 -0.15; Ga 1.35 0.39 3.18", "imaginary_wavenumber_cm⁻¹": 580}, "end": {"hydrogen_is": "one H on metal and a hydroxyl", "hydrogen": [{"nearest_O_Å": 2.709, "its_metals": "Zn at 1.58 Å (3 O)", "other_H_Å": 2.038, "Bader_charge_e": -0.43}, {"nearest_O_Å": 0.972, "next_O_Å": 2.96, "between_those_O_Å": 3.03, "nearest_O's_metals": "Zn at 1.96 Å (4 O), In at 2.26 Å (6 O), In at 2.28 Å (5 O)", "other_H_Å": 2.038, "Bader_charge_e": 0.59}]}, "end_over_the_start_eV": {"r²SCAN": -0.01, "HSE06": -0.02, "DD-PBE0": -0.01, "HISS": 0.13, "HSE06, relaxed": -0.01}, "barrier_eV": {"r²SCAN": 0.37, "HSE06": 0.39, "DD-PBE0": 0.41, "HISS": 0.51, "HSE06, relaxed": 0.38}, "barrier's_range_across_methods": {"eV": 0.14, "percent_of_their_mean": 34}, "zero-point_change_eV": -0.07, "rates": {"100 °C": {"prefactor_THz": 59.0, "log10_of_the_rate_per_second": {"r²SCAN": 8.7, "HSE06": 8.5, "DD-PBE0": 8.2, "HISS": 6.9, "HSE06, relaxed": 8.7}, "range_in_decades": 1.9, "H's_rate_over_D's": 2.7}, "250 °C": {"prefactor_THz": 26.0, "log10_of_the_rate_per_second": {"r²SCAN": 9.8, "HSE06": 9.7, "DD-PBE0": 9.5, "HISS": 8.5, "HSE06, relaxed": 9.8}, "range_in_decades": 1.3, "H's_rate_over_D's": 2.3}, "400 °C": {"prefactor_THz": 17.0, "log10_of_the_rate_per_second": {"r²SCAN": 10.4, "HSE06": 10.3, "DD-PBE0": 10.2, "HISS": 9.4, "HSE06, relaxed": 10.4}, "range_in_decades": 1.0, "H's_rate_over_D's": 2.0}}}], "notes": ["It also shifts to and from a neighbouring place, over less than 0.2 eV and with too low a barrier back to count as a hop."]}], "note_on_the_runs": "A run of rough relaxations has up to four, with the time of all and the steps of the longest.", "run_times": ["rough r²SCAN relaxations of a search, in our DFT code, 18 runs (170 atoms): 82 to 646 s each on 8 vCPUs (AMD EPYC, Intel Xeon).", "rough r²SCAN bands, with their saddles and descents, in our DFT code, 42 runs (170 atoms): 132 to 2,736 s each on 8 vCPUs (AMD EPYC, Intel Xeon).", "r²SCAN saddle search and single point, in our DFT code, 3 runs (170 atoms): 296 to 373 s each on 8 vCPUs (AMD EPYC).", "single points in HSE06, DD-PBE0, HISS, with the search for lower states, in our DFT code, 6 runs (170 atoms): 37 to 74 s each on one H200.", "HSE06 saddle search and single point, in our DFT code (170 atoms): 28 s on one H200.", "r²SCAN relaxation and single point, in our DFT code, 3 runs (170 atoms): 293 to 443 s each on 8 vCPUs (AMD EPYC, Intel Xeon).", "HSE06 relaxation and single point, in our DFT code, 3 runs (170 atoms): 25 to 34 s each on one H200.", "the whole cell's rough r²SCAN force constants, by finite differences, in our DFT code, 3 runs (170 atoms): 179 to 222 s each on one H200.", "HSE06 saddle search and single point, in our DFT code, 2 runs (170 atoms): 39 to 43 s each on one H100.", "the whole cell's rough r²SCAN force constants, by finite differences, in our DFT code (170 atoms): 242 s on one H100."]}